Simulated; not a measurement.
{"formula": "La2Y2Si2O", "space_group": "I4/mmm", "property": "plasma frequency and Fermi velocity", "method": {"name": "r²SCAN", "program": "The DFT code and BoltzTraP2 26.3.1", "known_error": "In our tests on 28 metals, its plasma frequencies missed the measured ones by 13% in the median and were mostly too high, most of all in the magnets Fe and FeSn, at 1.7 and 2.6 times the measured."}, "notes": ["BoltzTraP2 interpolated the bands from 278 irreducible k-points. The sums over the Fermi surface are at 300 K, without spin–orbit coupling. The plasma frequency is Drude's, unscreened. All electrons are taken to have one mean free path λ, which isn't calculated. Correlations that make electrons heavier are left out.", "These are the figures of the magnetic order that is given, and can change much with that order.", "The remaining notes are on the crystal's structure and ground state.", "r²SCAN can give a metal moments that are too large, or that the real one lacks, and can choose the wrong order."], "values": {"plasma_frequency_eV": 2.41, "rms_fermi_velocity_1e5_m_per_s": 3.55, "resistivity_times_mean_free_path_1e-16_ohm_m2": 32.0, "lowest_plasma_frequency_eV": 1.83, "highest_plasma_frequency_eV": 2.65, "resistivity_times_mean_free_path_along_best_axis_1e-16_ohm_m2": 27.5, "resistivity_times_mean_free_path_along_worst_axis_1e-16_ohm_m2": 47.6, "spin_polarisation_of_current_percent": 31}, "structure": {"cell": {"a": 4.542, "c": 16.468}, "sites": [["La", "4e", 0, 0, 0.1777], ["Y", "4c", 0, 0.5, 0], ["Si", "4e", 0, 0, 0.3737], ["O", "2a", 0, 0, 0]], "relaxed_in": "r²SCAN", "starting_structure": "a guess, made by putting other elements into another crystal's structure, and relaxing or resizing it with learned potentials"}, "ground_state": {"method": "r²SCAN", "program": "dft", "energy_above_hull_meV_per_atom": 0, "magnetic_order": "ferromagnetic"}, "notes_on_the_results": {"notes": ["The plasma frequency is 2.65 eV in the ab plane and 1.83 along c, with a root mean square of 2.41.", "The resistivity times λ is 27.5 × 10⁻¹⁶ Ω m² in the ab plane and 47.6 along c, with a harmonic mean of 32.0.", "The mean plasma frequency is 1.95 eV for the majority spin and 1.41 eV for the minority spin, which add in squares. In these sums the two spins have 0.30 and 0.12 states per eV and atom, with root-mean-square velocities of 3.41 and 3.88 × 10⁵ m/s. With one relaxation time, the current's spin polarisation is 31%, in favour of the majority spin."]}, "run_times": {"this_property": ["r²SCAN single point with band energies, 5 runs (7 atoms, 512 k-points, spin-polarised): from 14 s (bands at 48 k-points) to 31 s (bands at 320 k-points) on 16 vCPUs (AMD EPYC), summing to 1.8 min.", "BoltzTraP2, band interpolation and Boltzmann transport, 3 runs (7 atoms, 9 bands): from 4 s (48 irreducible k-points) to 4 s (278 irreducible k-points) on 4 vCPUs (Intel Xeon), summing to 12 s.", "Together these used 30 vCPU-minutes."]}}